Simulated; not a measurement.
{"material": "Pnnm OsP₂(101) on Fm-3m LiI(100)", "family": "junctions of semiconductors and insulators", "design": {"substrate": "LiI", "film": "OsP2", "fit": 1}, "method": "One abrupt interface between two stoichiometric slabs in vacuum, at 0 K, with the film strained to the substrate. Indices are on the axes of each space group's standard setting. Each crystal was relaxed beforehand in r²SCAN+rVV10 in VASP. The learned potential PET-MAD ranked its faces and endings, and with D3 chose the arrangement, and but for magnetic metals and some other magnets set the film's thinning and inner displacements and each slab's far face, which DFT holds as they are. r²SCAN+rVV10 in our DFT code (PAW, 480 eV, dipole correction) relaxed up to 6 Å on each side of the interface, and the same atoms of each slab alone, for up to three pairs of endings. The values are those of the pair with the highest work of separation less the cost of its two cuts, which is the potential's less what the bare slabs gain in DFT. Band edges are those of the unstrained bulk crystals in HSE06, plus any spin–orbit shift from r²SCAN in VASP, lined up by the atoms' potentials in each slab's middle, and followed to the interface along any field there.", "check_against_measurements": {"summary": "The valence offsets were compared with published measurements on 103 pairs, whatever face was measured, and the conduction offsets on 40, many of them derived from measured gaps. They were 0.91 and 0.93 eV off (root mean square). Half of the valence offsets were within 0.38 eV, but 19 missed by over 1 eV, and the worst by 3.9 eV. Sorted afterwards, those with a face that is said to be made neutral by a partly filled plane, or with a warning of a field, did no better than predicting no change, and those with a gap of over 6 eV were about 1.2 eV off. The work and the dipole are unchecked. About a fifth of the library was added after this comparison: most of its magnets, ordered alloys and semimetals, every crystal of over 24 atoms, and those with Pr, Nd or a noble gas.", "properties": {"valence offset": {"bar": "missed, with a mean error in a change of 0.92 eV, against a bar of 0.35 and 1.76 for predicting no change", "least_change_taken_as_resolved": "0.95 eV"}, "conduction offset": {"bar": "missed, with a mean error in a change of 0.70 eV, against a bar of 0.35 and 1.42 for predicting no change", "least_change_taken_as_resolved": "0.95 eV"}}}, "known_limit": "Our DFT code often warns that a k-mesh, which is shifted off Γ, lacks the crystal's symmetry. For 107 bulk crystals with that warning, the HSE06 gaps were within 0.1 eV of VASP's. Its effect on the slabs is untested.", "warnings": ["Nothing tests how far the two crystals would react in time, or whether this interface could be grown. Other faces, endings or oxygen contents can give very different values."], "caution": "Some of these results are doubtful; see the notes after them.", "substrate": {"formula": "LiI", "space_group": "Fm-3m", "lattice_lengths_A": [5.97, 5.97, 5.97], "face": "(100)", "cells_in_the_ending": 1, "outer_planes_before_relaxing": "LiI, LiI at 3.0 Å", "on_the_relaxed_bare_face": "each element's outermost atom lies at a depth of 0.0 Å for I and 0.3 Å for Li", "hse06_gap_eV": 4.96, "r2scan_rvv10_gap_without_spin_orbit_coupling_eV": 4.96, "spin_orbit_coupling_included": true, "bare_ionisation_energy_eV": 6.13, "bare_electron_affinity_eV": 1.17}, "film": {"formula": "OsP2", "space_group": "Pnnm", "lattice_lengths_A": [5.088, 5.895, 2.931], "face": "(101)", "cells_in_the_ending": 1, "outer_planes_before_relaxing": "P₂, Os₂ at 0.4 Å, P₂ at 0.8 Å, P₂ at 2.5 Å", "on_the_relaxed_bare_face": "each element's outermost atom lies at a depth of 0.0 Å for P and 0.4 Å for Os", "note": "The lattice lengths are the unstrained crystal's, and the bare levels the strained film's.", "hse06_gap_eV": 1.38, "r2scan_rvv10_gap_without_spin_orbit_coupling_eV": 0.92, "spin_orbit_coupling_included": true, "bare_ionisation_energy_eV": 5.68, "bare_electron_affinity_eV": 4.3}, "fit": "1 cell of OsP₂(101) on 2 of LiI(100), with [010] along [001], in 35.6 Å² and 82 atoms; the film is strained by +1.7% and +1.3% in the plane and +0.1% along its normal", "values": {"valence_offset_eV": 1.65, "conduction_offset_eV": -1.93, "work_of_separation_J_per_m2": 0.51, "shortest_distance_across_A": 2.65, "interface_dipole_eV": 1.2, "alignment": "straddling (type I), with the lower conduction edge in OsP₂ and the higher valence edge in OsP₂"}, "standard_errors": {}, "definitions": {"valence_offset_eV": "The film's valence edge less the substrate's.", "conduction_offset_eV": "The film's conduction edge less the substrate's.", "work_of_separation_J_per_m2": "The energy to part the interface into two relaxed slabs, with the film still strained.", "shortest_distance_across_A": "The shortest distance between an atom of the substrate and one of the film.", "interface_dipole_eV": "How far joining raises the film's levels against the substrate's, from where a common vacuum level puts them."}, "search": ["the learned potential PET-MAD, with D3's dispersion, relaxed 32 placings, and has a work of separation of 0.55 J/m² for this one", "LiI ends, before relaxing and in one cell of its face, in LiI, LiI at 3.0 Å", "OsP₂ ends, before relaxing and in one cell of its face, in P₂, Os₂ at 0.4 Å, P₂ at 0.8 Å, P₂ at 2.5 Å"], "other_endings": [], "bonding": "shortest distance across 2.65 Å (P–Li, the film's atom first); contacts within 1.17 times their covalent radii and 0.7 Å of both atoms' shortest: P–Li 5.6 per nm² at 2.65–2.68 Å, Os–I 5.6 per nm² at 3.01–3.03 Å", "structure": {"cell_A": [[4.222, 4.222, 0.0], [-4.222, 4.222, 0.0], [0.0, 0.0, 56.0]], "symbols": "Li I Li I Li I Li I Li I Li I Li I Li I Li I Li I Li I Li I Li I Li I P P Os Os P P P P Os Os P P P P Os Os P P P P Os Os P P P P Os Os P P P P Os Os P P P P Os Os P P P P Os Os P P P P Os Os P P", "substrate_atoms": 28, "positions_from_the_learned_potential_A": [[-4.22, 4.22, 7.61], [-2.11, 6.33, 7.34], [-2.1, 6.34, 10.27], [-4.22, 4.22, 10.4], [0.0, 8.44, 13.32], [2.11, 2.11, 13.32], [2.11, 2.11, 16.31], [0.0, 0.0, 16.31], [-0.0, 8.44, 19.29], [2.11, 2.11, 19.29], [2.08, 2.12, 22.13], [4.2, 4.21, 22.27], [0.02, 8.28, 25.15], [-2.17, 6.17, 25.26], [0.01, 4.22, 7.61], [-2.11, 2.11, 7.34], [-2.1, 2.12, 10.27], [0.0, 4.22, 10.4], [0.0, 4.22, 13.32], [2.11, 6.33, 13.32], [2.11, 6.33, 16.31], [-0.0, 4.22, 16.31], [-0.0, 4.22, 19.29], [2.11, 6.33, 19.29], [-2.11, 2.15, 22.13], [0.01, 4.24, 22.27], [0.13, 4.18, 25.16], [-1.96, 2.16, 25.27], [-0.27, 1.38, 48.66], [-1.38, 4.48, 48.65], [1.8, 2.3, 48.27], [-2.31, 2.41, 48.27], [-0.27, 7.63, 48.16], [0.8, 4.48, 48.16], [-1.37, 2.42, 46.24], [-2.43, 5.57, 46.24], [0.74, 3.48, 45.83], [0.72, 7.69, 45.83], [2.83, 4.52, 45.44], [-0.31, 5.59, 45.44], [-2.43, 3.49, 43.73], [0.73, 2.4, 43.74], [-0.33, 4.53, 43.33], [3.89, 4.53, 43.32], [1.77, 5.59, 42.92], [-1.39, 6.66, 42.91], [-3.48, 4.54, 41.19], [-0.32, 3.46, 41.2], [-1.38, 5.58, 40.78], [2.84, 5.58, 40.78], [0.72, 6.64, 40.37], [1.78, 3.49, 40.37], [-0.31, 1.37, 38.64], [-1.37, 4.51, 38.65], [1.79, 2.41, 38.24], [1.79, 6.64, 38.24], [-0.33, 7.69, 37.83], [0.73, 4.54, 37.82], [-1.36, 2.42, 36.1], [-2.43, 5.56, 36.11], [0.74, 3.47, 35.7], [0.74, 7.69, 35.69], [2.84, 4.52, 35.29], [-0.32, 5.59, 35.28], [-2.42, 3.47, 33.56], [0.74, 2.39, 33.57], [-0.32, 4.52, 33.15], [3.91, 4.52, 33.15], [1.79, 5.57, 32.74], [-1.38, 6.64, 32.74], [-3.47, 4.53, 31.04], [-0.33, 3.45, 31.04], [-1.38, 5.58, 30.63], [2.85, 5.58, 30.63], [0.74, 6.65, 30.21], [1.78, 3.47, 30.21], [-0.3, 1.38, 28.44], [-1.39, 4.5, 28.44], [1.84, 2.45, 28.16], [1.75, 6.59, 28.16], [-0.31, 7.7, 27.85], [0.73, 4.51, 27.84]], "relaxed_positions_A": [[-4.22, 4.22, 7.61], [-2.11, 6.33, 7.34], [-2.1, 6.34, 10.27], [-4.22, 4.22, 10.4], [0.0, 8.44, 13.32], [2.11, 2.11, 13.32], [2.11, 2.11, 16.31], [0.0, 0.0, 16.31], [0.0, 8.44, 19.29], [2.11, 2.11, 19.29], [2.09, 2.09, 22.24], [4.22, 4.19, 22.26], [0.08, 8.25, 25.23], [-2.11, 6.12, 25.24], [0.01, 4.22, 7.61], [-2.11, 2.11, 7.34], [-2.1, 2.12, 10.27], [0.0, 4.22, 10.4], [0.0, 4.22, 13.32], [2.11, 6.33, 13.32], [2.11, 6.33, 16.31], [0.0, 4.22, 16.31], [0.0, 4.22, 19.29], [2.11, 6.33, 19.29], [-2.09, 2.14, 22.24], [0.03, 4.23, 22.26], [0.18, 4.14, 25.23], [-1.9, 2.11, 25.26], [-0.29, 1.4, 48.7], [-1.41, 4.51, 48.69], [1.77, 2.33, 48.31], [-2.33, 2.44, 48.31], [-0.29, 7.66, 48.2], [0.78, 4.51, 48.19], [-1.39, 2.44, 46.28], [-2.45, 5.59, 46.28], [0.71, 3.51, 45.87], [0.7, 7.72, 45.87], [2.81, 4.55, 45.48], [-0.34, 5.62, 45.48], [-2.45, 3.51, 43.77], [0.71, 2.43, 43.78], [-0.35, 4.56, 43.36], [3.87, 4.56, 43.36], [1.75, 5.61, 42.96], [-1.41, 6.68, 42.95], [-3.51, 4.56, 41.23], [-0.35, 3.48, 41.24], [-1.41, 5.61, 40.82], [2.82, 5.61, 40.82], [0.69, 6.66, 40.41], [1.75, 3.51, 40.4], [-0.34, 1.39, 38.68], [-1.4, 4.53, 38.69], [1.76, 2.44, 38.28], [1.76, 6.66, 38.28], [-0.36, 7.72, 37.87], [0.7, 4.57, 37.86], [-1.39, 2.45, 36.14], [-2.45, 5.59, 36.15], [0.71, 3.49, 35.74], [0.71, 7.71, 35.73], [2.81, 4.55, 35.33], [-0.35, 5.62, 35.32], [-2.44, 3.5, 33.6], [0.72, 2.42, 33.61], [-0.34, 4.54, 33.19], [3.88, 4.54, 33.19], [1.76, 5.6, 32.78], [-1.4, 6.67, 32.78], [-3.48, 4.54, 31.07], [-0.34, 3.46, 31.07], [-1.39, 5.59, 30.66], [2.84, 5.6, 30.66], [0.7, 6.65, 30.26], [1.77, 3.5, 30.26], [-0.34, 1.44, 28.48], [-1.45, 4.55, 28.48], [1.78, 2.52, 28.19], [1.69, 6.65, 28.18], [-0.37, 7.75, 27.83], [0.67, 4.56, 27.8]], "largest_force_eV_per_A": 0.045}, "notes_on_the_results": {"warnings": ["Alone, the slab of OsP₂ has states deep in its gap, as a face that isn't fully reconstructed does. Its bare levels, the dipole and the work may therefore be far from a real surface's, and so may the line-up where the crystals hardly bond.", "The joined cell has next to no gap in r²SCAN, so the offsets depend on how the states there are filled."]}, "run_times": ["structure search with the learned potential PET-MAD and D3 (82 atoms): 106 s on 16 vCPUs (Intel Xeon).", "r²SCAN+rVV10 potentials and edges of a bulk crystal in our DFT code, 2 runs (2 to 6 atoms): 4 to 11 s each on 16 vCPUs (AMD EPYC).", "HSE06 band edges of a bulk crystal in our DFT code, 2 runs (2 to 6 atoms): 6 to 7 s each on 16 vCPUs (AMD EPYC).", "r²SCAN+rVV10 relaxation of a slab in our DFT code, 3 runs (28 to 82 atoms): 37 to 331 s each on 16 vCPUs (AMD EPYC).", "r²SCAN+rVV10 single point of a slab in our DFT code, 3 runs (28 to 82 atoms): 19 to 61 s each on 16 vCPUs (AMD EPYC)."]}